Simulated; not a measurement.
{"reaction": "Mo(N(CH3)2)4 + (CH3)3CNH2 → Mo((CH3)3CNH)(N(CH3)2)3 + HN(CH3)2", "what": "Protolysis in the gas: the (CH3)3CNH of (CH3)3CNH2 takes the place of N(CH3)2 on Mo, and that leaves with its H.", "about": "One reaction of two uncharged molecules in the gas. The first is a precursor for atomic layer or chemical vapour deposition, a fragment of one or the product of its earlier exchanges, and the other a co-reactant, etchant, by-product or radical that it may meet. Such reactions run where doses overlap, and are only analogues of those on a surface. The reaction was listed by rule, so the same pair may react faster in another way, and its molecules may never have been made. Each is taken as a monomer, though some, such as BH3 and many of Al's, dimerise. Formulas show which atoms are joined, and no multiple bonds.", "method": {"program": "PySCF 2.15.1, in Gaussian basis sets with density fitting. Elements beyond Kr have scalar-relativistic core potentials, and lighter ones no relativity.", "search": "The learned potential OrbMol-v2 searched each molecule's shapes, conformers and spins. It sought the path from random guesses with the bonds half made, and by drawing the free molecules together, and followed each saddle down on both sides. Isomers of one complex are taken to interconvert freely.", "structures": "The lowest few forms of each molecule and the lowest path's saddles were relaxed in ωB97X-D3(BJ), in def2-TZVP with def2-SVP on C and H. So were that path's intermediates, and the reactants' complex and the deepest one where the potential binds them by over 34 kJ/mol, in one whole spin. That functional also gave the harmonic vibrations (by finite differences), the dipoles, the Mayer bond orders and the Hirshfeld charges, whose free atoms are spherical, spin-restricted Hartree–Fock ones.", "energies": "Single points on those structures in def2-TZVPD, with no counterpoise correction. ωB97M-V is the main method, and each molecule has the spin that is lowest in it. Open shells are unrestricted, and so is a singlet saddle, pair's complex or molecule with a partly filled d shell, where ωB97X-D3(BJ) finds that lower. Those states were tested for stability only in that functional, from which the others start. The d⁰ molecules of Cr, Ru and Os were tested too, unless a doubt says otherwise, but are taken as open shells only where all four functionals prefer that by 8 kJ/mol or more, since exact exchange favours it. Other singlet molecules are restricted and untested. r²SCAN has no exact exchange, and usually puts barriers too low. Spin–orbit coupling is left out, but for the levels of free O, OH and halogen atoms, which are from separate first-order PBE0 runs in our DFT code.", "thermal_terms": "Ideal gases at 1 bar, of rigid rotors with unscaled harmonic vibrations, each in one conformer. The entropy of modes under about 100 cm⁻¹ is damped by Grimme's formula. All the methods share these terms.", "rates": "Transition-state theory from the free reactants over each saddle, with Eckart's tunnelling. That is in series with their meeting, as hard spheres 5 Å across, and with the products' parting, by detailed balance with such a meeting (or for a single product, with its falling apart at kT/h). They're forward rates, in the limit of high pressure, with any complex in a steady state. An error of 10 kJ/mol changes one eightfold at 300 °C. The shared entropies' error can be tenfold too, and isn't in the spread."}, "known_errors": ["Against measurements on small molecules, ωB97M-V missed three of our five marks. Its reaction enthalpies are off by 7 kJ/mol on average (8%) in 27 cases with no transition metal, which passed, and by 20 (24%) in 14 with one, which missed. Its 16 rates of abstraction are off threefold on average, which passed. Its 12 other rates are off twentyfold, and their changes between like cases by 106%, which missed. The worst are its only two of transition metals: Ti(NMe2)4 with NH3 is ten million times too slow, for no known reason, and Fe(CO)4 with H2, which changes spin, 20,000 times too fast. Its 20 activation energies are off by 7 kJ/mol (42%), which missed. In that order CCSD(T), which lacks that Ti case, is off by 6%, 16%, elevenfold, eightfold and 21%. Four more cases have no calculated rate. Nearly all the rates are of silanes and germanes, and none is of Mo, W, Ru, Rh or Ir, nor of an exchange between centres, a silylation, an addition to an oxo or a transfer of O.", "In 47 random cases with a rate, most of them small, a separate search from other random starts gave one over ten times higher in 1 (2%), by 300,000 times, and over ten times lower in 2.", "DFT refines only the potential's lowest saddle for a stage, unless that fails. "], "molecules": {"Mo(N(CH3)2)4": {"spin": "singlet", "reacting_bonds": ["Mo–N 1.93 Å, order 0.96"], "charges_e": ["Mo +0.64"], "dipole_D": 0.0, "symmetry_number": 4}, "(CH3)3CNH2": {"spin": "singlet", "reacting_bonds": ["H–N 1.02 Å, order 0.99"], "dipole_D": 1.29, "symmetry_number": 1}, "Mo((CH3)3CNH)(N(CH3)2)3": {"spin": "singlet", "reacting_bonds": ["Mo–N 1.94 Å, order 1.03"], "charges_e": ["Mo +0.64"], "dipole_D": 0.17, "symmetry_number": 1}, "HN(CH3)2": {"spin": "singlet", "reacting_bonds": ["H–N 1.01 Å, order 0.98"], "dipole_D": 1.07, "symmetry_number": 1}}, "reaction_enthalpy_at_298_K_kJ_mol": {"ωB97M-V": 3.2, "PW6B95-D3(BJ)": 0.9, "PBE0-D3(BJ)": 4.7, "r²SCAN-D4": 6.2, "range": "5.3 kJ/mol, of values near zero", "signs": "too near zero to tell"}, "of_which_zero_point_kJ_mol": 1.8, "reaction_entropy_at_298_K_J_mol_K": 3.3, "ωB97M-V_reaction_free_energy_at_1_bar_kJ_mol": {"100 °C": 2.1, "200 °C": 2.1, "300 °C": 2.1, "400 °C": 2.3}, "paths": [{"whole_spin": "singlet", "tries": 224, "path": "The lowest found. A lower one may exist.", "stages": [{"saddle_between": "the reactants' complex and the products' complex, by descents on the potential, whose saddle is like this one", "imaginary_mode_cm-1": "680i", "enthalpy_over_the_free_reactants_at_298_K_kJ_mol": {"ωB97M-V": 71.7, "PW6B95-D3(BJ)": 74.2, "PBE0-D3(BJ)": 73.8, "r²SCAN-D4": 73.8, "range": "2.5 kJ/mol, 3% of their mean size", "signs": "agree"}, "of_which_zero_point_kJ_mol": -0.7, "entropy_at_298_K_J_mol_K": -196.0, "parting": ["Mo–N 2.19 Å, order 0.53", "H–N 1.45 Å, order 0.33"], "forming": ["Mo–N 2.33 Å, order 0.48", "H–N 1.17 Å, order 0.61"], "charge_on_the_first_reactants_atoms_e": 0.17, "structure_Å": "Mo 0.00 0.00 0.00; C -2.22 -2.04 0.96; H -2.42 -1.65 1.97; H -2.57 -3.10 0.93; H -2.83 -1.47 0.24; N -0.81 -1.94 0.60; C 0.06 -2.68 1.51; H -0.26 -3.74 1.59; H 1.09 -2.67 1.11; H 0.08 -2.24 2.52; C -0.53 0.55 2.97; H -1.20 -0.30 2.81; H 0.13 0.29 3.83; H -1.15 1.41 3.30; N 0.22 0.84 1.77; C 1.06 2.00 1.98; H 0.46 2.89 2.25; H 1.62 2.24 1.06; H 1.80 1.85 2.80; C 2.50 -0.02 -1.68; H 1.74 0.15 -2.46; H 3.03 -0.96 -1.91; H 3.25 0.80 -1.74; N 1.89 -0.03 -0.37; C 2.91 -0.18 0.66; H 3.50 -1.10 0.49; H 2.45 -0.24 1.66; H 3.62 0.67 0.65; C -0.60 2.38 -1.79; H -0.48 3.37 -1.32; H -1.34 2.48 -2.61; H 0.36 2.08 -2.23; N -1.02 1.39 -0.83; C -2.23 1.74 -0.10; H -2.47 0.96 0.65; H -2.12 2.70 0.44; H -3.10 1.81 -0.78; C -0.83 -3.03 -3.55; H -1.18 -3.78 -2.82; H -1.45 -3.12 -4.46; H 0.21 -3.27 -3.82; C -0.91 -1.62 -2.94; C -0.44 -0.60 -4.00; H -0.49 0.42 -3.59; H 0.61 -0.80 -4.28; H -1.05 -0.64 -4.91; C -2.37 -1.31 -2.59; H -2.45 -0.33 -2.09; H -2.78 -2.09 -1.91; H -3.01 -1.30 -3.49; N -0.09 -1.55 -1.73; H -0.59 -2.17 -0.52; H 0.84 -1.86 -1.98"}]}], "rates": {"°C": [100, 200, 300, 400], "log10_rate_constant_cm3_per_molecule_and_s": {"ωB97M-V": [-26.5, -24.3, -22.7, -21.6], "PW6B95-D3(BJ)": [-26.9, -24.6, -23.0, -21.8], "PBE0-D3(BJ)": [-26.8, -24.5, -22.9, -21.8], "r²SCAN-D4": [-26.8, -24.5, -22.9, -21.8], "range": [0.4, 0.3, 0.3, 0.2]}, "ωB97M-V_log10_chance_per_collision": [-17.0, -14.8, -13.3, -12.2], "ωB97M-V_limited_at_300_°C_by": "a saddle", "ωB97M-V_tunnelling_factor_at_the_highest_saddle": [1.4, 1.2, 1.1, 1.1]}, "doubts": ["Some of these results are doubtful; see the notes after them."], "notes_on_the_results": {"doubts": ["On the potential the singlet saddle's descent towards the products stops in a strained form, about 37 kJ/mol over them. The way between the two wasn't sought, so the barrier may be higher."]}, "run_times": ["search over shapes, conformers and spins, with the learned potential OrbMol-v2, 2 runs (37 to 43 atoms): 236 to 639 s each on 16 vCPUs (AMD EPYC).", "ωB97X-D3(BJ) relaxations and vibrations, and single points in four functionals, in PySCF (37 atoms): 9,004 s on 16 vCPUs (AMD EPYC).", "search over shapes, conformers and spins, with the learned potential OrbMol-v2, 2 runs (10 to 16 atoms): 25 to 31 s each on 4 vCPUs (AMD EPYC).", "ωB97X-D3(BJ) relaxations and vibrations, and single points in four functionals, in PySCF, 2 runs (10 to 16 atoms): 95 to 340 s each on 4 vCPUs (AMD EPYC).", "ωB97X-D3(BJ) relaxations and vibrations, and single points in four functionals, in PySCF (43 atoms): 8,653 s on 32 vCPUs (AMD EPYC).", "search for a reaction's path, with the learned potential OrbMol-v2 (53 atoms): 7,534 s on 16 vCPUs (AMD EPYC).", "ωB97X-D3(BJ) saddle search and vibrations, and single points in four functionals, in PySCF (53 atoms): 34,350 s on 32 vCPUs (AMD EPYC).", "search for a reaction's path, with the learned potential OrbMol-v2 (53 atoms): 3,285 s on 32 vCPUs (AMD EPYC)."]}